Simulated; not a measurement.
{"series": "The size of Au on a site of Si in crystals with a gap, at the charge 0", "what_changes": "the host", "about": "These values are gathered from the members' own records, and the series may have further members that aren't given here. A pair of members is compared in the methods that have both. The methods disagree on it if two put it in opposite orders, each by more than any stated margin, and it's otherwise too close to tell if one is within that margin. Signs are counted likewise. A percentage is null where the mean size is within the margin. Agreement between methods doesn't show that they're right.", "quantities": [{"quantity": "the relaxation volume, in Å³", "methods_and_checks": ["Plane-wave PAW DFT, from supercells' stresses, with each method on its own lattice. Against measurements, and as a share of their mean size, HSE06 missed the volumes of 12 dopants in Si, Ge, GaAs and diamond by 20% on average, the pressure shifts of 16 levels in Si, Ge, GaAs and InP by 19%, and the traceless dipoles of 6 defects in Si and diamond by 26%, with every clear sign right. Most of those levels' shifts are largely the band's own. No other host was checked, and so no oxide or nitride."], "members": [{"member": "3C-SiC", "HSE06": 8.6, "DD-r²SCAN": 8.8, "r²SCAN": 8.8}, {"member": "4H-SiC", "HSE06": 8.8, "DD-r²SCAN": 9.0, "r²SCAN": 9.0}, {"member": "SiGe ordered as zinc blende", "note": "The search's lowest state in HSE06 had three unpaired electrons. A distorted one with a single unpaired electron was chosen by hand instead, as the likelier real state, so it needn't be HSE06's lowest.", "HSE06": 5.2, "DD-r²SCAN": 5.1, "r²SCAN": 5.2}, {"member": "silicon", "note": "The search's lowest state in HSE06 had three unpaired electrons. A distorted one with a single unpaired electron was chosen by hand instead, as the likelier real state, so it needn't be HSE06's lowest.", "HSE06": 2.5, "DD-r²SCAN": 2.3, "r²SCAN": 2.4}, {"member": "α-quartz", "note": "This volume probably depends on the supercell."}]}]}